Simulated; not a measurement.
{"property": "how strain changes a point defect's energies", "host": "hexagonal La2O3", "formula": "La2O3", "defect": "Hf on a site of La paired with a vacancy of La", "symbol": "Hf_La–v_La", "method": "Plane-wave PAW DFT, in a supercell of 120 sites with one k-point away from Γ, Gaussian smearing of 0.01 eV and no symmetry, at 0 K and without vibrations, dispersion or spin–orbit coupling. Each charge starts from its own lowest site, structure and spin, which a search of many sites, rebonded shapes and random moves had found in r²SCAN and HSE06, without strain and with an older build. HSE06 relaxed the atoms to 0.005 eV/Å without strain, and to 0.01 at each strain of the series. DD-r²SCAN and r²SCAN each moved the atoms again, without strain. Each method has its own lattice and elastic constants, and its cutoff's middle is 510 eV in HSE06, 570 eV in DD-r²SCAN and 570 eV in r²SCAN. DD-r²SCAN is a dielectric-dependent global hybrid on r²SCAN, whose 22.5% of exact exchange is the inverse of r²SCAN's optical permittivity. Each relaxed cell was searched for lower electronic states, with an open shell's net spin held. A strained one starts from the unstrained structure and magnetic order, so another form may come lower under strain. Dipoles come from the stress less the perfect supercell's, averaged over the defect's own symmetry. Charged formation energies have Kumagai and Oba's correction, with r²SCAN's static permittivity and its slope in the strain. Their dipoles take the band edge's own slope, in place of the program's estimated offset.", "known_error": "Against measurements, and as a share of their mean size, HSE06 missed the volumes of 12 dopants in Si, Ge, GaAs and diamond by 20% on average, the pressure shifts of 16 levels in Si, Ge, GaAs and InP by 19%, and the traceless dipoles of 6 defects in Si and diamond by 26%, with every clear sign right. Most of those levels' shifts are largely the band's own. No other host was checked, and so no oxide or nitride.", "definitions": "Strain and stress are positive in tension. The conventional cell's a lies along x and its b in the plane of x and y, and tensors are listed as xx, yy, zz, yz, xz and xy. The elastic dipole is minus the formation energy's slope in the strain, with the atoms' chemical potentials fixed. The relaxation volume is that energy's slope in the pressure, where 1 Å³ is 6.24 meV/GPa. It's the crystal's change of volume at a fixed number of sites. An atom's listed neighbours are only its nearest, and may leave out bonds that are over about a tenth longer. So these volumes and the series leave out the new site that a vacancy's atom may take elsewhere, which its formation volume and enthalpy would include. A charged defect's values depend on where its electrons go, and have the Fermi level tied to the valence band's top unless they name the conduction band. Where a strain splits either edge, dipoles and slopes take its mean, while the series takes the highest valence state and the lowest conduction one. In this host two valleys of the valence band's top are nearly level, so its slope is a blend of theirs. Under biaxial strain the crystal is a film on the named plane with a free face, and under uniaxial stress a bar along the named direction with free sides, both by linear elasticity. Slopes are for the printed orientation under each equivalent plane or direction. The series takes at each sign the one that lowers the energy most, as if the defect could turn. Each charge is oriented and turned by itself, so the difference of two charges' printed slopes needn't be a level's. The values hold only for the printed form and its copies under the host's symmetry. Any form on an unlike site or along an unlike bond wasn't strained, though it can lie close in energy and have slopes of the other sign.", "notes": ["By the search it can also take the charge -4 and +1, at which it wasn't strained.", "All the methods share a supercell and k-point that needn't have the host's symmetry. Where an unpaired electron has nearly equal orbitals to choose from, that can pick one or turn the dipole.", "In HSE06 the correction for the charge's images gives +4 Å³ of the relaxation volume of the charge -3, which is less sure for that."], "host_crystal": {"space_group": "P-3m1", "a_b_c_Å": {"HSE06": [3.919, 3.919, 6.139], "DD-r²SCAN": [3.923, 3.923, 6.111], "r²SCAN": [3.935, 3.935, 6.127]}, "volume_per_atom_Å3": {"HSE06": 16.33, "DD-r²SCAN": 16.29, "r²SCAN": 16.43}, "bulk_modulus_GPa": {"HSE06": 117, "DD-r²SCAN": 121, "r²SCAN": 116}, "elastic_constants_in_HSE06_GPa": {"C11": 215, "C12": 127, "C13": 83, "C14": 35, "C24": -35, "C33": 138, "C44": 63, "C56": 35, "C66": 44}, "band_gap_eV": {"HSE06": 5.28, "DD-r²SCAN": 6.05, "r²SCAN": 4.23}, "gap_under_pressure_meV_per_GPa": {"HSE06": 5.2, "DD-r²SCAN": 3.0, "r²SCAN": 1.8}, "dipole_to_add_per_unit_charge_for_the_conduction_band_in_HSE06_eV": [3.6, 3.6, -1.3, 0.0, 0.0, 0.0]}, "states": [{"charge": 0, "net_spin_μB": 0, "structure_in_HSE06": {"point_group_within_0.1_Å": "1", "in_words": "One Hf has 6 O at 2.03 to 2.24 Å, and lies 0.43 Å from a site of La, which in the perfect crystal has 7 neighbours at a mean 2.53 Å. One O lies between the sites, with 1 O at 1.46 Å, 1 Hf at 2.24 Å and 2 La at 2.50 to 2.57 Å. A site of O, which in the perfect crystal has 4 neighbours at a mean 2.38 Å, is empty, with 2 La at 2.55 to 2.65 Å and 1 Hf at 2.73 Å from its middle. A site of La, which in the perfect crystal has 7 neighbours at a mean 2.53 Å, is empty, with 2 O at 2.51 Å, 3 O at 3.03 to 3.11 Å and 1 O at 3.30 Å from its middle. The host's other largest moves are O by 0.85 Å, O by 0.75 Å, O by 0.49 Å and O by 0.38 Å.", "nearest_atoms_Å": ["O 0.39 -1.26 0.70", "Hf -1.72 -1.10 -0.02", "O 0.75 -2.37 1.57", "O -3.34 -0.11 -0.76", "O -1.59 0.56 1.21", "O -3.06 -2.04 1.27", "O -1.14 -0.87 -2.06", "O -1.35 -3.14 -0.59", "La 2.80 -1.12 0.06", "O -1.43 3.50 -0.75", "O 2.73 3.50 -0.79", "La 0.67 0.07 2.89", "La 0.63 0.03 -3.33", "O 2.86 0.90 1.53", "O 0.65 4.92 1.64", "O 0.67 2.32 -3.32"]}, "Bader_charges_and_volumes_in_HSE06": "Hf +2.68 e and 10.8 Å³; O -0.79 e and 12.8 Å³; the perfect host's La +2.13 e and 18.6 Å³; the perfect host's O -1.42 e and 14.8 Å³", "elastic_dipole_eV": {"HSE06": [6.1, 8.4, 3.3, -0.9, 1.4, 1.1], "DD-r²SCAN": [4.4, 6.1, 1.7, -1.2, 1.4, 1.1], "r²SCAN": [4.4, 5.9, 1.7, -1.0, 1.4, 1.0]}, "relaxation_volume_Å3": {"HSE06": 6.6, "DD-r²SCAN": 4.0, "r²SCAN": 4.1}, "slopes_of_the_formation_energy": {"meV_per_%_of_biaxial_strain": {"(0 0 1)": {"HSE06": -105, "DD-r²SCAN": -84, "r²SCAN": -82}}, "meV_per_%_of_strain_under_uniaxial_stress": {"[1 0 0]": {"HSE06": -7, "DD-r²SCAN": -11, "r²SCAN": -12}, "[1 1 0]": {"HSE06": -28, "DD-r²SCAN": -24, "r²SCAN": -22}, "[0 1 0]": {"HSE06": -19, "DD-r²SCAN": -13, "r²SCAN": -13}}}}, {"charge": -2, "net_spin_μB": 0, "structure_in_HSE06": {"point_group_within_0.1_Å": "1", "in_words": "One Hf has 6 O at 2.05 to 2.25 Å, and lies 0.19 Å from a site of La, which in the perfect crystal has 7 neighbours at a mean 2.53 Å. A site of La, which in the perfect crystal has 7 neighbours at a mean 2.53 Å, is empty, with 2 O at 2.51 to 2.52 Å and 5 O at 2.91 to 3.27 Å from its middle. The host's other largest moves are O by 1.10 Å, O by 0.82 Å, O by 0.71 Å and O by 0.71 Å.", "nearest_atoms_Å": ["Hf -0.98 1.74 0.09", "O -1.14 0.02 -1.01", "O 0.52 1.04 1.34", "O 0.59 2.67 -0.95", "O -2.66 2.70 -0.87", "O -2.52 0.81 1.31", "O -1.01 3.65 1.28", "O 0.99 -4.14 -0.84", "O 3.06 -0.49 -0.78", "O -1.24 -2.91 1.47", "O 3.20 -3.02 1.59", "O 0.99 -1.73 -3.35", "O -1.01 1.75 -3.63"]}, "Bader_charges_and_volumes_in_HSE06": "Hf +2.70 e and 10.4 Å³", "elastic_dipole_eV": {"HSE06": [4.3, 4.6, 5.5, -2.4, -1.7, -1.9], "DD-r²SCAN": [1.9, 2.7, 3.8, -2.2, -1.8, -2.1], "r²SCAN": [2.7, 3.7, 2.6, -2.0, -1.6, -2.0]}, "relaxation_volume_Å3": {"HSE06": 7.0, "DD-r²SCAN": 4.3, "r²SCAN": 3.9}, "relaxation_volume_with_the_Fermi_level_at_the_conduction_band_Å3": {"HSE06": 5.3, "DD-r²SCAN": 3.3, "r²SCAN": 3.3}, "slopes_of_the_formation_energy": {"meV_per_%_of_biaxial_strain": {"(0 0 1)": {"HSE06": -22, "DD-r²SCAN": 3, "r²SCAN": -31}}, "meV_per_%_of_strain_under_uniaxial_stress": {"[1 0 0]": {"HSE06": -23, "DD-r²SCAN": -11, "r²SCAN": -14}, "[1 1 0]": {"HSE06": 19, "DD-r²SCAN": 23, "r²SCAN": 15}, "[0 1 0]": {"HSE06": -8, "DD-r²SCAN": -11, "r²SCAN": -18}}}}, {"charge": -3, "net_spin_μB": 1, "structure_in_HSE06": {"point_group_within_0.04_Å": "1", "in_words": "One Hf has 5 O at 1.99 to 2.14 Å, and lies 0.37 Å from a site of La, which in the perfect crystal has 7 neighbours at a mean 2.53 Å. A site of La, which in the perfect crystal has 7 neighbours at a mean 2.53 Å, is empty, with 3 O at 2.46 to 2.67 Å and 4 O at 3.01 to 3.33 Å from its middle. The host's other largest moves are O by 0.89 Å, O by 0.89 Å, O by 0.50 Å and O by 0.42 Å.", "nearest_atoms_Å": ["Hf 0.89 1.68 -0.16", "O 1.22 -0.23 -0.61", "O 2.65 2.67 -0.23", "O -0.25 1.17 1.48", "O -0.73 2.86 -0.60", "O 1.02 1.79 -2.30", "O -0.89 -4.02 -0.61", "O -3.01 -0.40 -0.53", "O 1.37 -2.87 1.75", "O -3.13 -2.90 1.84", "O -0.89 -1.60 -3.17", "O -0.88 0.98 -4.61"]}, "elastic_dipole_eV": {"HSE06": [8.4, 9.9, 2.9, 0.1, 2.3, 0.2], "DD-r²SCAN": [6.5, 8.3, 0.8, 0.3, 2.4, 0.2], "r²SCAN": [7.7, 9.4, -0.8, 0.3, 2.3, 0.2]}, "relaxation_volume_Å3": {"HSE06": 7.3, "DD-r²SCAN": 4.3, "r²SCAN": 3.6}, "relaxation_volume_with_the_Fermi_level_at_the_conduction_band_Å3": {"HSE06": 4.8, "DD-r²SCAN": 2.8, "r²SCAN": 2.7}, "slopes_of_the_formation_energy": {"meV_per_%_of_biaxial_strain": {"(0 0 1)": {"HSE06": -148, "DD-r²SCAN": -139, "r²SCAN": -180}}, "meV_per_%_of_strain_under_uniaxial_stress": {"[1 0 0]": {"HSE06": -12, "DD-r²SCAN": -10, "r²SCAN": -18}, "[1 1 0]": {"HSE06": -16, "DD-r²SCAN": -21, "r²SCAN": -29}, "[0 1 0]": {"HSE06": -48, "DD-r²SCAN": -49, "r²SCAN": -56}}}}], "levels": [{"transition": "(0/-2)", "above_the_valence_band_eV": {"HSE06": 1.66, "DD-r²SCAN": 2.04, "r²SCAN": 0.88}, "growth_of_its_distance_from_the_valence_band_meV_per_GPa": {"HSE06": 1, "DD-r²SCAN": 1, "r²SCAN": 0}, "growth_of_its_distance_from_the_conduction_band_meV_per_GPa": {"HSE06": 4, "DD-r²SCAN": 2, "r²SCAN": 2}}, {"transition": "(-2/-3)", "above_the_valence_band_eV": {"HSE06": 5.07, "DD-r²SCAN": 5.53, "r²SCAN": 4.19}, "growth_of_its_distance_from_the_valence_band_meV_per_GPa": {"HSE06": 2, "DD-r²SCAN": 0, "r²SCAN": -2}, "growth_of_its_distance_from_the_conduction_band_meV_per_GPa": {"HSE06": 3, "DD-r²SCAN": 3, "r²SCAN": 4}}], "agreement_of_the_methods": "Each of the defect's volumes and slopes has 3 methods. Of the 18 that aren't close to zero, they differ on the sign of 1 (the biaxial slope for the charge -2 on (0 0 1)), and their range is a median 43% of the largest size.", "series_in_HSE06": {"hydrostatic_pressure": {"volume_change_%": [-1.5, 0.0, 1.5], "pressure_GPa": [1.81, 0.0, -1.7], "band_gap_eV": [5.284, 5.28, 5.272], "charge_0": {"change_in_formation_energy_meV": [58, 0, -89], "mean_distance_from_Hf_to_its_6_nearest_O_Å": [2.112, 2.118, 2.124], "mean_distance_from_an_empty_site_of_La_to_its_neighbours_less_any_that_has_left_its_site_Å": [2.887, 2.926, 2.964]}, "charge_-2": {"change_in_formation_energy_meV": [57, 0, -93], "mean_distance_from_Hf_to_its_6_nearest_O_Å": [2.133, 2.135, 2.137], "mean_distance_from_an_empty_site_of_La_to_its_neighbours_Å": [2.879, 2.913, 2.948]}, "charge_-3": {"change_in_formation_energy_meV": [51, 0, -93], "mean_distance_from_Hf_to_its_5_nearest_O_Å": [2.053, 2.054, 2.055], "mean_distance_from_an_empty_site_of_La_to_its_neighbours_Å": [2.865, 2.9, 2.936]}, "(0/-2)_above_the_valence_band_eV": [1.657, 1.657, 1.655], "(-2/-3)_above_the_valence_band_eV": [5.064, 5.07, 5.07]}, "biaxial_strain_on_(0 0 1)": {"strain_%": [-2.0, -1.0, 0.0, 1.0, 2.0], "stress_GPa": [-5.24, -2.52, 0.0, 2.3, 4.39], "volume_change_per_unit_strain": 0.79, "band_gap_eV": [5.377, 5.353, 5.28, 5.163, 5.05], "rise_of_the_valence_top_beyond_its_mean_slope_meV": [62, 15, 0, 29, 56], "charge_0": {"change_in_formation_energy_meV": [120, 83, 0, -128, -304], "mean_distance_from_Hf_to_its_6_nearest_O_Å": [2.112, 2.115, 2.118, 2.121, 2.123], "mean_distance_from_an_empty_site_of_La_to_its_neighbours_less_any_that_has_left_its_site_Å": [2.887, 2.906, 2.926, 2.946, 2.968]}, "charge_-2": {"change_in_formation_energy_meV": [-179, -30, 0, -116, -290], "mean_distance_from_Hf_to_its_6_nearest_O_Å": [2.132, 2.134, 2.135, 2.136, 2.136], "mean_distance_from_an_empty_site_of_La_to_its_neighbours_Å": [2.87, 2.891, 2.913, 2.936, 2.958]}, "charge_-3": {"change_in_formation_energy_meV": [13, 81, 0, -262, -571], "mean_distance_from_Hf_to_its_5_nearest_O_Å": [2.052, 2.053, 2.054, 2.055, 2.055], "mean_distance_from_an_empty_site_of_La_to_its_neighbours_Å": [2.854, 2.876, 2.9, 2.925, 2.951]}, "(0/-2)_above_the_valence_band_eV": [1.508, 1.601, 1.657, 1.663, 1.664], "(-2/-3)_above_the_valence_band_eV": [5.263, 5.181, 5.07, 4.925, 4.79]}, "uniaxial_stress_along_[1 0 0]_unless_another_is_named": {"strain_%": [-1.0, 0.0, 1.0], "stress_GPa": [-0.83, 0.0, 0.81], "volume_change_per_unit_strain": 0.13, "band_gap_eV": [5.257, 5.28, 5.249], "rise_of_the_valence_top_beyond_its_mean_slope_meV": [35, 0, 14], "charge_0": {"direction": ["[1 0 0]", null, "[1 1 0]"], "change_in_formation_energy_meV": [-4, 0, -34], "mean_distance_from_Hf_to_its_6_nearest_O_Å": [2.116, 2.118, 2.116], "mean_distance_from_an_empty_site_of_La_to_its_neighbours_less_any_that_has_left_its_site_Å": [2.923, 2.926, 2.93]}, "charge_-2": {"direction": ["[1 1 0]", null, "[1 0 0]"], "change_in_formation_energy_meV": [-102, 0, -65], "mean_distance_from_Hf_to_its_6_nearest_O_Å": [2.134, 2.135, 2.136], "mean_distance_from_an_empty_site_of_La_to_its_neighbours_Å": [2.912, 2.913, 2.917]}, "charge_-3": {"direction": ["[1 0 0]", null, "[0 1 0]"], "change_in_formation_energy_meV": [-104, 0, -102], "mean_distance_from_Hf_to_its_5_nearest_O_Å": [2.053, 2.054, 2.053], "mean_distance_from_an_empty_site_of_La_to_its_neighbours_Å": [2.895, 2.9, 2.902]}, "(0/-2)_above_the_valence_band_eV": [1.608, 1.657, 1.642], "(-2/-3)_above_the_valence_band_eV": [5.068, 5.07, 5.034]}}, "run_times": ["HSE06 relaxation and search for lower states of the perfect supercell, in the DFT code (120 atoms): 48 s on one H200.", "HSE06 relaxation and search for lower states, in the DFT code, 3 runs (119 atoms): 32 to 34 s each on one H100.", "HSE06 relaxations and searches for lower states under strain of the perfect supercell, in the DFT code, 5 runs (120 atoms): 47 to 87 s each on one H200.", "HSE06 relaxations and searches for lower states under strain, in the DFT code, 3 runs (119 atoms): 201 to 285 s each on one H100.", "DD-r²SCAN relaxation and search for lower states of the perfect supercell, in the DFT code (120 atoms): 39 s on one H200.", "DD-r²SCAN relaxation and search for lower states, in the DFT code, 3 runs (119 atoms): 43 to 44 s each on one H100.", "r²SCAN relaxation and search for lower states of the perfect supercell, in the DFT code (120 atoms): 177 s on 8 vCPUs (AMD EPYC).", "r²SCAN relaxation and search for lower states, in the DFT code, 3 runs (119 atoms): 338 to 424 s each on 8 vCPUs (AMD EPYC 9755)."]}